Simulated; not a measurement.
{"reaction": "WCl5 + CH3 → WCl4 + CH3Cl", "what": "Abstraction in the gas: CH3 takes Cl from W.", "about": "One reaction of two uncharged molecules in the gas. The first is a precursor for atomic layer or chemical vapour deposition, a fragment of one or the product of its earlier exchanges, and the other a co-reactant, etchant, by-product or radical that it may meet. Such reactions run where doses overlap, and are only analogues of those on a surface. The reaction was listed by rule, so the same pair may react faster in another way, and its molecules may never have been made. Each is taken as a monomer, though some, such as BH3 and many of Al's, dimerise. Formulas show which atoms are joined, and no multiple bonds.", "method": {"program": "PySCF 2.15.1, in Gaussian basis sets with density fitting. Elements beyond Kr have scalar-relativistic core potentials, and lighter ones no relativity.", "search": "The learned potential OrbMol-v2 searched each molecule's shapes, conformers and spins. It sought the path from random guesses with the bonds half made, and by drawing the free molecules together, and followed each saddle down on both sides. Isomers of one complex are taken to interconvert freely.", "structures": "The lowest few forms of each molecule and the lowest path's saddles were relaxed in ωB97X-D3(BJ), in def2-TZVP with def2-SVP on C and H. So were that path's intermediates, and the reactants' complex and the deepest one where the potential binds them by over 34 kJ/mol, in one whole spin. That functional also gave the harmonic vibrations (by finite differences), the dipoles, the Mayer bond orders and the Hirshfeld charges, whose free atoms are spherical, spin-restricted Hartree–Fock ones.", "energies": "Single points on those structures in def2-TZVPD, with no counterpoise correction. ωB97M-V is the main method, and each molecule has the spin that is lowest in it. Open shells are unrestricted, and so is a singlet saddle, pair's complex or molecule with a partly filled d shell, where ωB97X-D3(BJ) finds that lower. Those states were tested for stability only in that functional, from which the others start. The d⁰ molecules of Cr, Ru and Os were tested too, unless a doubt says otherwise, but are taken as open shells only where all four functionals prefer that by 8 kJ/mol or more, since exact exchange favours it. Other singlet molecules are restricted and untested. r²SCAN has no exact exchange, and usually puts barriers too low. Spin–orbit coupling is left out, but for the levels of free O, OH and halogen atoms, which are from separate first-order PBE0 runs in our DFT code.", "CCSD(T)": "On restricted Hartree–Fock orbitals with a frozen core, in def2-TZVPP, plus MP2's change on going to def2-QZVPP. It isn't extrapolated to a complete basis. Transition metals' outer s and p shells, and the d shells of Ga to Br and In to I, are correlated in these valence bases with no counterpoise correction, which overbinds their saddles and complexes (by up to 26 kJ/mol, or 39%, in a few tests in MP2).", "thermal_terms": "Ideal gases at 1 bar, of rigid rotors with unscaled harmonic vibrations, each in one conformer. The entropy of modes under about 100 cm⁻¹ is damped by Grimme's formula. All the methods share these terms.", "rates": "Transition-state theory from the free reactants over each saddle, with Eckart's tunnelling. That is in series with their meeting, as hard spheres 5 Å across, and with the products' parting, by detailed balance with such a meeting (or for a single product, with its falling apart at kT/h). They're forward rates, in the limit of high pressure, with any complex in a steady state. An error of 10 kJ/mol changes one eightfold at 300 °C. The shared entropies' error can be tenfold too, and isn't in the spread."}, "known_errors": ["Against measurements on small molecules, ωB97M-V missed three of our five marks. Its reaction enthalpies are off by 7 kJ/mol on average (8%) in 27 cases with no transition metal, which passed, and by 20 (24%) in 14 with one, which missed. Its 16 rates of abstraction are off threefold on average, which passed. Its 12 other rates are off twentyfold, and their changes between like cases by 106%, which missed. The worst are its only two of transition metals: Ti(NMe2)4 with NH3 is ten million times too slow, for no known reason, and Fe(CO)4 with H2, which changes spin, 20,000 times too fast. Its 20 activation energies are off by 7 kJ/mol (42%), which missed. In that order CCSD(T), which lacks that Ti case, is off by 6%, 16%, elevenfold, eightfold and 21%. Four more cases have no calculated rate. Nearly all the rates are of silanes and germanes, and none is of Mo, W, Ru, Rh or Ir, nor of an exchange between centres, a silylation, an addition to an oxo or a transfer of O.", "In 47 random cases with a rate, most of them small, a separate search from other random starts gave one over ten times higher in 1 (2%), by 300,000 times, and over ten times lower in 2.", "DFT refines only the potential's lowest saddle for a stage, unless that fails. "], "molecules": {"WCl5": {"spin": "doublet", "reacting_bonds": ["W–Cl 2.30 Å, order 1.10"], "charges_e": ["W +0.51"], "dipole_D": 0.77, "symmetry_number": 6}, "CH3": {"spin": "doublet", "dipole_D": 0.0, "symmetry_number": 6}, "WCl4": {"spin": "triplet", "other_spins_over_it_kJ_mol": {"singlet, as one determinant that mixes spins (⟨S²⟩ is 1.00 in ωB97M-V), so the pure spin's gap can be twice this": {"ωB97M-V": 31.2, "PW6B95-D3(BJ)": 30.3, "PBE0-D3(BJ)": 33.1, "r²SCAN-D4": 39.4}}, "charges_e": ["W +0.48"], "dipole_D": 0.0, "symmetry_number": 12}, "CH3Cl": {"spin": "singlet", "reacting_bonds": ["C–Cl 1.77 Å, order 0.97"], "charges_e": ["C -0.08"], "dipole_D": 1.95, "symmetry_number": 3}}, "reaction_enthalpy_at_298_K_kJ_mol": {"ωB97M-V": -108.8, "PW6B95-D3(BJ)": -94.0, "PBE0-D3(BJ)": -93.2, "r²SCAN-D4": -64.2, "CCSD(T)": -87.2, "range": "44.6 kJ/mol, 50% of their mean size", "signs": "agree"}, "of_which_zero_point_kJ_mol": 17.1, "reaction_entropy_at_298_K_J_mol_K": 12.3, "ωB97M-V_reaction_free_energy_at_1_bar_kJ_mol": {"100 °C": -113.0, "200 °C": -113.2, "300 °C": -113.0, "400 °C": -112.5}, "paths": [{"whole_spin": "triplet", "tries": 264, "path": "The lowest found. A lower one may exist.", "stages": [{"saddle_between": "the reactants' complex and the products' complex, by descents in DFT", "imaginary_mode_cm-1": "416i", "enthalpy_over_the_free_reactants_at_298_K_kJ_mol": {"ωB97M-V": 12.2, "PW6B95-D3(BJ)": -3.0, "PBE0-D3(BJ)": -3.7, "r²SCAN-D4": -7.0, "CCSD(T)": 15.3, "range": "22.3 kJ/mol, 271% of their mean size", "signs": "differ"}, "of_which_zero_point_kJ_mol": 8.1, "entropy_at_298_K_J_mol_K": -119.6, "parting": ["W–Cl 2.30 Å, order 1.05"], "forming": ["C–Cl 2.59 Å, order 0.17"], "other_bonds_between_the_two": ["W–C 3.97 Å, order 0.14"], "charge_on_the_first_reactants_atoms_e": -0.06, "spin_on_them": 1.25, "structure_Å": "W 0.00 0.00 0.00; Cl 2.18 0.21 -0.48; Cl 0.20 1.58 1.66; Cl -0.76 -1.48 1.50; Cl -1.37 1.35 -1.15; Cl -0.17 -1.55 -1.69; C 0.54 -0.44 -3.91; H -0.26 0.31 -3.91; H 0.44 -1.33 -4.52; H 1.54 -0.15 -3.55"}], "lowest_complexes_found": [{"what": "the products' complex", "enthalpy_over_the_free_reactants_at_298_K_kJ_mol": {"ωB97M-V": -152.7, "PW6B95-D3(BJ)": -133.0, "PBE0-D3(BJ)": -134.0, "r²SCAN-D4": -102.5, "range": "50.2 kJ/mol, 38% of their mean size", "signs": "agree"}, "entropy_at_298_K_J_mol_K": -126.3, "parting": ["W–Cl 2.62 Å, order 0.37"], "forming": ["C–Cl 1.78 Å, order 0.92"], "charge_on_the_first_reactants_atoms_e": -0.15, "spin_on_them": 1.99}, {"what": "the reactants' complex", "enthalpy_over_the_free_reactants_at_298_K_kJ_mol": {"ωB97M-V": -19.6, "PW6B95-D3(BJ)": -23.8, "PBE0-D3(BJ)": -20.8, "r²SCAN-D4": -16.4, "range": "7.4 kJ/mol, 37% of their mean size", "signs": "agree"}, "entropy_at_298_K_J_mol_K": -112.6, "parting": ["W–Cl 2.29 Å, order 1.13"], "forming": ["C–Cl 3.13 Å, order 0.00"], "other_bonds_between_the_two": ["W–C 2.78 Å, order 0.40"], "charge_on_the_first_reactants_atoms_e": -0.12, "spin_on_them": 1.26}]}], "rates": {"°C": [100, 200, 300, 400], "log10_rate_constant_cm3_per_molecule_and_s": {"ωB97M-V": [-14.4, -13.9, -13.6, -13.4], "PW6B95-D3(BJ)": [-12.3, -12.3, -12.3, -12.2], "PBE0-D3(BJ)": [-12.2, -12.2, -12.2, -12.2], "r²SCAN-D4": [-11.8, -11.9, -11.9, -11.9], "CCSD(T)": [-14.8, -14.3, -13.9, -13.6], "range": [3.0, 2.4, 2.0, 1.7]}, "ωB97M-V_log10_chance_per_collision": [-5.2, -4.8, -4.5, -4.3], "ωB97M-V_limited_at_300_°C_by": "a saddle", "ωB97M-V_tunnelling_factor_at_the_highest_saddle": [1.1, 1.1, 1.0, 1.0]}, "doubts": ["An open 5d shell has strong spin–orbit coupling, which is left out, and can move these energies by tens of kJ/mol."], "run_times": ["search over shapes, conformers and spins, with the learned potential OrbMol-v2, 4 runs (4 to 6 atoms): 13 to 28 s each on 4 vCPUs (AMD EPYC).", "ωB97X-D3(BJ) relaxations and vibrations, and single points in four functionals, in PySCF, 2 runs (5 to 6 atoms): 1,690 to 1,793 s each on 16 vCPUs (AMD EPYC).", "ωB97X-D3(BJ) relaxations and vibrations, and single points in four functionals, in PySCF, 2 runs (4 to 5 atoms): 17 to 38 s each on 4 vCPUs (AMD EPYC).", "search for a reaction's path, with the learned potential OrbMol-v2, 2 runs (10 atoms): 154 to 441 s each on 16 vCPUs (AMD EPYC).", "ωB97X-D3(BJ) saddle search and vibrations, and single points in four functionals, in PySCF (10 atoms): 3,517 s on 8 vCPUs (AMD EPYC).", "ωB97X-D3(BJ) relaxation of a complex, its vibrations, and single points in four functionals, in PySCF, 2 runs (10 atoms): 1,562 to 1,621 s each on 8 vCPUs (AMD EPYC).", "CCSD(T) in a triple-zeta basis, and MP2 in that and a quadruple-zeta one, in PySCF (10 atoms): 12,993 s on 32 vCPUs (AMD EPYC).", "CCSD(T) in a triple-zeta basis, and MP2 in that and a quadruple-zeta one, in PySCF, 2 runs (5 to 6 atoms): 1,696 to 5,439 s each on 16 vCPUs (AMD EPYC).", "CCSD(T) in a triple-zeta basis, and MP2 in that and a quadruple-zeta one, in PySCF, 2 runs (4 to 5 atoms): 11 to 18 s each on 4 vCPUs (AMD EPYC)."]}